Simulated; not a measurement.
{"reaction": "AlCl3 + SiH2I2 → AlCl2I + SiH2ClI", "what": "Exchange of ligands in the gas: Cl on Al changes places with I on the Si of SiH2I2.", "about": "One reaction of two uncharged molecules in the gas. The first is a precursor for atomic layer or chemical vapour deposition, a fragment of one or the product of its earlier exchanges, and the other a co-reactant, etchant, by-product or radical that it may meet. Such reactions run where doses overlap, and are only analogues of those on a surface. The reaction was listed by rule, so the same pair may react faster in another way, and its molecules may never have been made. Each is taken as a monomer, though some, such as BH3 and many of Al's, dimerise. Formulas show which atoms are joined, and no multiple bonds.", "method": {"program": "PySCF 2.15.1, in Gaussian basis sets with density fitting. Elements beyond Kr have scalar-relativistic core potentials, and lighter ones no relativity.", "search": "The learned potential OrbMol-v2 searched each molecule's shapes, conformers and spins. It sought the path from random guesses with the bonds half made, and by drawing the free molecules together, and followed each saddle down on both sides. Isomers of one complex are taken to interconvert freely.", "structures": "The lowest few forms of each molecule and the lowest path's saddles were relaxed in ωB97X-D3(BJ), in def2-TZVP with def2-SVP on C and H. So were that path's intermediates, and the reactants' complex and the deepest one where the potential binds them by over 34 kJ/mol, in one whole spin. That functional also gave the harmonic vibrations (by finite differences), the dipoles, the Mayer bond orders and the Hirshfeld charges, whose free atoms are spherical, spin-restricted Hartree–Fock ones.", "energies": "Single points on those structures in def2-TZVPD, with no counterpoise correction. ωB97M-V is the main method, and each molecule has the spin that is lowest in it. Open shells are unrestricted, and so is a singlet saddle, pair's complex or molecule with a partly filled d shell, where ωB97X-D3(BJ) finds that lower. Those states were tested for stability only in that functional, from which the others start. The d⁰ molecules of Cr, Ru and Os were tested too, unless a doubt says otherwise, but are taken as open shells only where all four functionals prefer that by 8 kJ/mol or more, since exact exchange favours it. Other singlet molecules are restricted and untested. r²SCAN has no exact exchange, and usually puts barriers too low. Spin–orbit coupling is left out, but for the levels of free O, OH and halogen atoms, which are from separate first-order PBE0 runs in our DFT code.", "CCSD(T)": "On restricted Hartree–Fock orbitals with a frozen core, in def2-TZVPP, plus MP2's change on going to def2-QZVPP. It isn't extrapolated to a complete basis. Transition metals' outer s and p shells, and the d shells of Ga to Br and In to I, are correlated in these valence bases with no counterpoise correction, which overbinds their saddles and complexes (by up to 26 kJ/mol, or 39%, in a few tests in MP2).", "thermal_terms": "Ideal gases at 1 bar, of rigid rotors with unscaled harmonic vibrations, each in one conformer. The entropy of modes under about 100 cm⁻¹ is damped by Grimme's formula. All the methods share these terms.", "rates": "Transition-state theory from the free reactants over each saddle, with Eckart's tunnelling. That is in series with their meeting, as hard spheres 5 Å across, and with the products' parting, by detailed balance with such a meeting (or for a single product, with its falling apart at kT/h). They're forward rates, in the limit of high pressure, with any complex in a steady state. An error of 10 kJ/mol changes one eightfold at 300 °C. The shared entropies' error can be tenfold too, and isn't in the spread."}, "known_errors": ["Against measurements on small molecules, ωB97M-V missed three of our five marks. Its reaction enthalpies are off by 7 kJ/mol on average (8%) in 27 cases with no transition metal, which passed, and by 20 (24%) in 14 with one, which missed. Its 16 rates of abstraction are off threefold on average, which passed. Its 12 other rates are off twentyfold, and their changes between like cases by 106%, which missed. The worst are its only two of transition metals: Ti(NMe2)4 with NH3 is ten million times too slow, for no known reason, and Fe(CO)4 with H2, which changes spin, 20,000 times too fast. Its 20 activation energies are off by 7 kJ/mol (42%), which missed. In that order CCSD(T), which lacks that Ti case, is off by 6%, 16%, elevenfold, eightfold and 21%. Four more cases have no calculated rate. Nearly all the rates are of silanes and germanes, and none is of Mo, W, Ru, Rh or Ir, nor of an exchange between centres, a silylation, an addition to an oxo or a transfer of O.", "In 47 random cases with a rate, most of them small, a separate search from other random starts gave one over ten times higher in 1 (2%), by 300,000 times, and over ten times lower in 2.", "DFT refines only the potential's lowest saddle for a stage, unless that fails. "], "molecules": {"AlCl3": {"spin": "singlet", "reacting_bonds": ["Al–Cl 2.07 Å, order 1.27"], "charges_e": ["Al +0.54"], "dipole_D": 0.0, "symmetry_number": 6}, "SiH2I2": {"spin": "singlet", "reacting_bonds": ["Si–I 2.41 Å, order 1.18"], "charges_e": ["Si +0.24"], "dipole_D": 0.84, "symmetry_number": 2}, "AlCl2I": {"spin": "singlet", "reacting_bonds": ["Al–I 2.42 Å, order 1.29"], "charges_e": ["Al +0.47"], "dipole_D": 0.6, "symmetry_number": 2}, "SiH2ClI": {"spin": "singlet", "reacting_bonds": ["Si–Cl 2.04 Å, order 1.18"], "charges_e": ["Si +0.30"], "dipole_D": 1.06, "symmetry_number": 1}}, "reaction_enthalpy_at_298_K_kJ_mol": {"ωB97M-V": -2.0, "PW6B95-D3(BJ)": -1.4, "PBE0-D3(BJ)": -1.2, "r²SCAN-D4": -0.5, "CCSD(T)": -0.7, "range": "1.5 kJ/mol, of values near zero", "signs": "too near zero to tell"}, "of_which_zero_point_kJ_mol": 0.6, "reaction_entropy_at_298_K_J_mol_K": 15.4, "ωB97M-V_reaction_free_energy_at_1_bar_kJ_mol": {"100 °C": -7.8, "200 °C": -9.3, "300 °C": -10.9, "400 °C": -12.4}, "paths": [{"whole_spin": "singlet", "tries": 192, "path": "The lowest found. A lower one may exist.", "stages": [{"saddle_between": "the reactants' complex and the products' complex, by descents in DFT", "imaginary_mode_cm-1": "127i", "enthalpy_over_the_free_reactants_at_298_K_kJ_mol": {"ωB97M-V": 36.0, "PW6B95-D3(BJ)": 24.4, "PBE0-D3(BJ)": 23.0, "r²SCAN-D4": 32.1, "CCSD(T)": 40.3, "range": "17.3 kJ/mol, 56% of their mean size", "signs": "agree"}, "of_which_zero_point_kJ_mol": 3.1, "entropy_at_298_K_J_mol_K": -170.4, "parting": ["Al–Cl 2.25 Å, order 0.71", "Si–I 2.78 Å, order 0.61"], "forming": ["Al–I 2.54 Å, order 0.81", "Si–Cl 2.35 Å, order 0.64"], "charge_on_the_first_reactants_atoms_e": -0.11, "structure_Å": "Al 0.00 0.00 0.00; Cl 1.16 -0.28 1.90; Cl -1.05 -1.76 -0.39; Cl 1.22 0.84 -1.46; I -1.46 1.68 1.23; Si -0.59 0.18 3.41; H 0.42 -0.27 4.38; H -1.52 -0.89 3.04; I -1.60 1.88 4.83"}], "lowest_complexes_found": [{"what": "the reactants' complex", "enthalpy_over_the_free_reactants_at_298_K_kJ_mol": {"ωB97M-V": -44.5, "PW6B95-D3(BJ)": -50.2, "PBE0-D3(BJ)": -50.3, "r²SCAN-D4": -42.3, "range": "8.0 kJ/mol, 17% of their mean size", "signs": "agree"}, "entropy_at_298_K_J_mol_K": -152.3, "parting": ["Al–Cl 2.11 Å, order 1.12", "Si–I 2.47 Å, order 0.99"], "forming": ["Al–I 2.72 Å, order 0.50", "Si–Cl 3.39 Å, order 0.06"], "charge_on_the_first_reactants_atoms_e": -0.28}]}], "rates": {"°C": [100, 200, 300, 400], "log10_rate_constant_cm3_per_molecule_and_s": {"ωB97M-V": [-20.5, -19.3, -18.5, -17.9], "PW6B95-D3(BJ)": [-18.8, -18.0, -17.4, -17.0], "PBE0-D3(BJ)": [-18.6, -17.9, -17.3, -16.9], "r²SCAN-D4": [-19.9, -18.9, -18.1, -17.6], "CCSD(T)": [-21.0, -19.8, -18.9, -18.3], "range": [2.4, 1.9, 1.6, 1.4]}, "ωB97M-V_log10_chance_per_collision": [-10.8, -9.7, -9.0, -8.4], "ωB97M-V_limited_at_300_°C_by": "a saddle", "ωB97M-V_tunnelling_factor_at_the_highest_saddle": [1.0, 1.0, 1.0, 1.0]}, "run_times": ["search over shapes, conformers and spins, with the learned potential OrbMol-v2, 4 runs (4 to 5 atoms): 13 to 15 s each on 4 vCPUs (AMD EPYC).", "ωB97X-D3(BJ) relaxations and vibrations, and single points in four functionals, in PySCF, 3 runs (4 to 5 atoms): 68 to 118 s each on 4 vCPUs (AMD EPYC).", "ωB97X-D3(BJ) relaxations and vibrations, and single points in four functionals, in PySCF (4 atoms): 58 s on 8 vCPUs (AMD EPYC).", "search for a reaction's path, with the learned potential OrbMol-v2, 2 runs (9 atoms): 135 to 263 s each on 16 vCPUs (AMD EPYC).", "ωB97X-D3(BJ) saddle search and vibrations, and single points in four functionals, in PySCF (9 atoms): 1,596 s on 8 vCPUs (AMD EPYC).", "ωB97X-D3(BJ) relaxation of a complex, its vibrations, and single points in four functionals, in PySCF (9 atoms): 998 s on 8 vCPUs (AMD EPYC).", "CCSD(T) in a triple-zeta basis, and MP2 in that and a quadruple-zeta one, in PySCF (9 atoms): 3,003 s on 16 vCPUs (AMD EPYC).", "CCSD(T) in a triple-zeta basis, and MP2 in that and a quadruple-zeta one, in PySCF, 2 runs (4 to 5 atoms): 81 to 82 s each on 4 vCPUs (AMD EPYC).", "CCSD(T) in a triple-zeta basis, and MP2 in that and a quadruple-zeta one, in PySCF, 2 runs (4 to 5 atoms): 86 to 122 s each on 8 vCPUs (AMD EPYC, Intel Xeon)."]}